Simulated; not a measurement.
{"formula": "Ac5As2O10Cl", "space_group": "C2/m", "property": "Bader charges", "method": {"name": "r²SCAN, with Bader's analysis of the density", "program": "our DFT code", "known_error": "In our tests on over 100 crystals, our DFT code's and VASP's mean charges of an element differed by 0.01 e in the median, and by about 0.3 e at most, in perchlorates, where our DFT code's match a calculation with all the electrons."}, "notes": ["Sites are numbered by element in the order of the structure's list, and are given only where an element's atoms differ by 0.05 e or more.", "A Bader charge is not an oxidation state: in a salt it's usually smaller, and in an alloy it also counts how the atoms share the space.", "Our own script averages the atoms' charges, and gives any maximum of the density on a bond between two like atoms of a non-metal or metalloid to those atoms.", "The values leave out spin–orbit coupling.", "The remaining notes are on the crystal's structure and ground state.", "The gap in r²SCAN is typically 20 to 30% too narrow, by our tests."], "values": {"mean_charges_e": {"Ac": 2.29, "As": 1.69, "O": -1.4, "Cl": -0.84}, "charges_of_unlike_sites_e": {"O1": -1.36, "O2": -1.45, "O3": -1.36}, "mean_basin_volumes_Å3": {"Ac": 22.4, "As": 16.4, "O": 15.4, "Cl": 31.6}}, "structure": {"cell": {"a": 13.208, "b": 5.905, "c": 9.631, "beta": 118.27}, "sites": [["Ac", "2a", 0, 0, 0], ["Ac", "4i", 0.246, 0, 0.8604], ["Ac", "4i", 0.4954, 0, 0.7035], ["As", "4i", 0.2191, 0, 0.3834], ["O", "4i", 0.3501, 0, 0.3758], ["O", "8j", 0.1197, 0.2555, 0.9179], ["O", "8j", 0.1444, 0.2282, 0.2518], ["Cl", "2c", 0, 0, 0.5]], "relaxed_in": "r²SCAN", "starting_structure": "a guess, made by putting other elements into another crystal's structure, and relaxing or resizing it with learned potentials"}, "ground_state": {"method": "r²SCAN", "program": "our DFT code", "energy_above_hull_meV_per_atom": 0, "magnetic_order": "none"}, "run_times": {"this_property": ["Our DFT code, r²SCAN single point with Bader charges (18 atoms, 120 k-points): 28 s on 16 vCPUs (Intel Xeon)."]}}